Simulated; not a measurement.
{"formula": "Sr(H2S)(SH)2", "space_group": "Pmc2_1", "property": "effective masses", "method": {"name": "r²SCAN+rVV10 without spin–orbit coupling or phonons, as the bare bands' conductivity masses, averaged over each edge's carriers at 300 K", "program": "The DFT code and BoltzTraP2 26.3.1", "known_error": "We have no test on bands as narrow as its holes', whose masses depend strongly on the functional, and whose real carriers often hop as small polarons, while in our tests the electrons' masses of 12 semiconductors were 8% off HSE06's."}, "notes": ["The layers lie in the ac plane.", "A carrier's mass is the harmonic mean over directions.", "The distance to the next band is the least at one k-point, among the states within 0.1 eV of the edge.", "Coordinates of k are in the reciprocal axes of the conventional cell.", "The remaining notes are on the crystal's structure and ground state.", "The gap in r²SCAN+rVV10 is typically 20 to 30% too narrow, by our tests."], "values": {"electron_mass_mₑ": 0.95, "electron_masses_by_direction_mₑ": {"along b": 0.58, "along a": 1.1, "along c": 1.8}, "electron_mass_within_layers_mₑ": 1.4, "electron_density_of_states_mass_mₑ": 1.0, "effective_density_of_conduction_states_at_300_K_per_cm3": 2.5e+19, "conduction_bottom_at": "zone-boundary point k = (0.5, 0, 0)", "distance_to_the_next_conduction_band_eV": 0.47, "hole_mass_mₑ": 5.3, "hole_masses_by_direction_mₑ": {"along a": 2.6, "along c": 11, "along b": 12}, "hole_mass_within_layers_mₑ": 4.2, "hole_density_of_states_mass_mₑ": 9.9, "effective_density_of_valence_states_at_300_K_per_cm3": 7.8e+20, "valence_top_at": "zone-boundary point k = (0, 0.5, 0)", "distance_to_the_next_valence_band_eV": 0.0}, "structure": {"cell": {"a": 4.279, "b": 7.86, "c": 8.054}, "sites": [["Sr", "2a", 0, 0.126, 0], ["H", "2b", 0.5, 0.2094, 0.346], ["H", "2b", 0.5, 0.4674, 0.8557], ["H", "4c", 0.2274, 0.3735, 0.5926], ["S", "2a", 0, 0.2558, 0.6308], ["S", "2b", 0.5, 0.0525, 0.2794], ["S", "2b", 0.5, 0.3997, 0.0093]], "relaxed_in": "r²SCAN+rVV10", "starting_structure": "a guess, made by putting other elements into another crystal's structure, and relaxing or resizing it with learned potentials"}, "ground_state": {"method": "r²SCAN+rVV10", "program": "dft", "energy_above_hull_meV_per_atom": 0, "magnetic_order": "none"}, "run_times": {"this_property": ["r²SCAN+rVV10 single point with band energies, 6 runs (16 atoms, 32 k-points): from 6 s (bands at 48 k-points) to 16 s (bands at 254 k-points) on 16 vCPUs, summing to 59 s.", "r²SCAN+rVV10 single point with band energies (16 atoms, 32 k-points, bands at 1 k-point): 14 s on 4 vCPUs (Intel Xeon).", "BoltzTraP2, band interpolation and Boltzmann transport (16 atoms, 7 bands, 559 irreducible k-points): 19 s on 4 vCPUs (AMD EPYC).", "Together these used 18 vCPU-minutes."]}}